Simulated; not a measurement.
{"formula": "La6FeSn2S14", "space_group": "P3", "property": "magnetic ground state among collinear orders", "method": {"name": "r²SCAN", "program": "dft", "known_error": "On insulators without a U in our tests, it told rightly whether a magnet has a net moment or is an antiferromagnet in 124 of 135, missed measured ordered moments by 0.4 μB on average, and gave an order to 9 of 22 that really have none. Its competing phases and elements may have used one too. Put on one zero, their energies agreed within 0.13 meV per atom in nine of ten, but about one magnetic run in fifty ended in another state."}, "notes": ["The moments are spins alone, and a site's is that within a sphere whose radius is about 0.4 of its atom's shortest bond.", "A label such as S3 counts that element's sites, in the structure's order.", "The values with spin–orbit coupling rest on a further run, with no atom moved and the spins started along c. All the others leave it out."], "caution": "Some of these results are doubtful; see the notes after them.", "structure": {"cell": {"a": 10.328, "c": 6.065}, "sites": [["La", "3d", 0.1347, 0.3548, 0], ["La", "3d", 0.3567, 0.2232, 0.5001], ["Fe", "1a", 0, 0, 0.2815], ["Sn", "1b", "1/3", "2/3", 0.4216], ["Sn", "1c", "2/3", "1/3", 0.927], ["S", "1b", "1/3", "2/3", 0.8097], ["S", "1c", "2/3", "1/3", 0.3145], ["S", "3d", 0.0914, 0.2419, 0.5124], ["S", "3d", 0.0912, 0.5741, 0.2573], ["S", "3d", 0.2408, 0.1472, 0.0477], ["S", "3d", 0.5145, 0.0913, 0.7628]], "relaxed_in": "r²SCAN", "starting_structure": "a guess, made by putting other elements into a known structure and scaling its cell"}, "values": {"magnetic_order": "ferromagnetic", "kind_of_order_is_decided_in_this_method": false, "net_moment_μB_per_formula_unit": 4.0, "magnetisation_T": 0.083, "site_moments_μB": {"Fe": 3.47, "S3": 0.05, "S5": 0.05}, "with_spin_orbit": {"sizes_of_spin_moments_μB": {"Fe": 3.47}, "net_spin_moment_μB_per_formula_unit": 4.0}, "without_it_on_the_same_k_points": {"sizes_of_spin_moments_μB": {"Fe": 3.47}, "net_spin_moment_μB_per_formula_unit": 4.0}, "list_of_orders_from_another_structure_or_filling": [{"order": "spins opposed in all of the Fe–Fe pairs at 6.07 Å, none at 10.29 Å and none at 10.33 Å", "energy_meV_per_magnetic_atom": -0.4}, {"order": "spins opposed in all of the Fe–Fe pairs at 6.07 Å, none at 10.29 Å and all at 10.33 Å", "energy_meV_per_magnetic_atom": -0.3}, {"order": "spins opposed in all of the Fe–Fe pairs at 6.07 Å, all at 10.29 Å and all at 10.33 Å", "energy_meV_per_magnetic_atom": -0.3}, {"order": "spins opposed in none of the Fe–Fe pairs at 6.07 Å, all at 10.29 Å and none at 10.33 Å", "energy_meV_per_magnetic_atom": 0.0}, {"order": "parallel spins", "energy_meV_per_magnetic_atom": 0}]}, "ground_state": {"method": "r²SCAN", "program": "dft", "energy_above_hull_meV_per_atom": 1}, "notes_on_the_results": {"notes": ["By their coarse meshes of k-points, the list's energies can be several meV off.", "The runs in the list of orders had another structure, spin state or filling of the orbitals than the ground state, so their energies don't measure the coupling of its spins.", "The lowest orders that were compared lie within 1 meV per magnetic atom of each other, so in this method the crystal would order only below about 10 K, if at all, unless other pairs of spins couple more strongly.", "The magnetic order is undecided, since the lowest states are too close to rank with confidence. One of them has opposed spins and no net moment, and the values are for another.", "No state is clearly lower than this one, of those found from 13 collinear starts. The list's distances and energies, per Fe, are from rougher runs with fewer k-points, on one structure close to the final one. With the two compared states relaxed and with the full k-points, the best other state lies 0.5 meV per Fe lower. That is so slight that parallel spins are shown by convention. In the rougher runs, an opposed order at −0.3 meV per Fe has a gap in r²SCAN that is 0.15 eV wider than parallel spins'. The list leaves out further states, from 0.0 up.", "Parallel spins gain 222 meV per Fe on leaving the crystal's symmetry, under which the electrons share a degenerate level's orbitals equally. That comes from filling some of those orbitals rather than others, together with the distortion, and mostly from the filling if the atoms hardly move.", "A distortion to a lower symmetry strains the crystal by up to 0.5% and shifts atoms by up to 0.05 Å, which is averaged out in the structure that is given. Before that averaging, Fe has 6 S at 2.55 to 2.66 Å.", "Without a U, the gap in r²SCAN of a compound with moments on an open d shell can be several times too narrow."]}}